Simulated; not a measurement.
{"series": "The slip by 1/3[1 -1 0 0] on (0 0 0 1) in hcp Zr, by biaxial strain", "what_changes": "the biaxial strain", "about": "These values are gathered from the members' own records, and the series may have further members that aren't given here. A pair of members is compared in the methods that have both. The methods disagree on it if two put it in opposite orders, each by more than any stated margin, and it's otherwise too close to tell if one is within that margin. Signs are counted likewise. A percentage is null where the mean size is within the margin. Agreement between methods doesn't show that they're right.", "quantities": [{"quantity": "the highest energy on the straight path, in mJ/m²", "methods_and_checks": [{"for": ["−2% of biaxial strain", "+2% of biaxial strain"], "about": "r²SCAN relaxed a member in the DFT code, with plane waves and PAW, and any other functional is a single point on that structure, scaled to its own volume but for HSE06 and TASK. The strain lies in the fault's plane, and the crystal is free along the normal. The energy of slip hasn't been checked against measurements. The effect of strain or of carriers hasn't been checked against measurements."}, {"for": ["none"], "about": "r²SCAN relaxed a member in the DFT code, with plane waves and PAW, and any other functional is a single point on that structure, scaled to its own volume but for HSE06 and TASK. The energy of slip hasn't been checked against measurements."}], "members": [{"member": "−2% of biaxial strain", "r2SCAN": 329.0, "PBEsol": 217.0, "RPBE": 262.0, "LDA": 180.0}, {"member": "none", "r2SCAN": 356.0, "PBEsol": 254.0, "RPBE": 290.0, "LDA": 218.0}, {"member": "+2% of biaxial strain", "r2SCAN": 376.0, "PBEsol": 276.0, "RPBE": 308.0, "LDA": 243.0}], "agreement": {"margin": 5.0, "all methods": {"on_each_member's_sign": {"agree": 3, "disagree": 0}, "on_each_pair's_order": {"agree": 3, "disagree": 0}}, "PBEsol against r2SCAN": {"on_each_member's_sign": {"agree": 3, "disagree": 0}, "on_each_pair's_order": {"agree": 3, "disagree": 0}, "mean_difference": -105.0, "mean_absolute_difference_as_percent_of_the_mean_size": 29.6, "mean_absolute_difference_in_changes_between_members_as_percent_of_their_mean_size": 25.5}, "RPBE against r2SCAN": {"on_each_member's_sign": {"agree": 3, "disagree": 0}, "on_each_pair's_order": {"agree": 3, "disagree": 0}, "mean_difference": -67.0, "mean_absolute_difference_as_percent_of_the_mean_size": 18.9, "mean_absolute_difference_in_changes_between_members_as_percent_of_their_mean_size": 4.3}, "LDA against r2SCAN": {"on_each_member's_sign": {"agree": 3, "disagree": 0}, "on_each_pair's_order": {"agree": 3, "disagree": 0}, "mean_difference": -140.0, "mean_absolute_difference_as_percent_of_the_mean_size": 39.6, "mean_absolute_difference_in_changes_between_members_as_percent_of_their_mean_size": 34.0}}}]}